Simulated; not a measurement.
{"material": "P6₃mc CdS(10-10) on P4₃2₁2 Y₂Ge₂O₇(100)", "family": "junctions of semiconductors and insulators", "design": {"substrate": "Y2Ge2O7", "film": "CdS", "fit": 1}, "method": "One abrupt interface between two stoichiometric slabs in vacuum, at 0 K, with the film strained to the substrate. Indices are on the axes of each space group's standard setting. Each crystal was relaxed beforehand in r²SCAN+rVV10 in VASP. The learned potential PET-MAD ranked its faces and endings, and with D3 chose the arrangement, and but for magnetic metals and some other magnets set the film's thinning and inner displacements and each slab's far face, which DFT holds as they are. r²SCAN+rVV10 in our DFT code (PAW, 480 eV, dipole correction) relaxed up to 6 Å on each side of the interface, and the same atoms of each slab alone, for up to three pairs of endings. The values are those of the pair with the highest work of separation less the cost of its two cuts, which is the potential's less what the bare slabs gain in DFT. Band edges are those of the unstrained bulk crystals in HSE06, plus any spin–orbit shift from r²SCAN in VASP, lined up by the atoms' potentials in each slab's middle, and followed to the interface along any field there.", "check_against_measurements": {"summary": "The valence offsets were compared with published measurements on 103 pairs, whatever face was measured, and the conduction offsets on 40, many of them derived from measured gaps. They were 0.91 and 0.93 eV off (root mean square). Half of the valence offsets were within 0.38 eV, but 19 missed by over 1 eV, and the worst by 3.9 eV. Sorted afterwards, those with a face that is said to be made neutral by a partly filled plane, or with a warning of a field, did no better than predicting no change, and those with a gap of over 6 eV were about 1.2 eV off. The work and the dipole are unchecked. About a fifth of the library was added after this comparison: most of its magnets, ordered alloys and semimetals, every crystal of over 24 atoms, and those with Pr, Nd or a noble gas.", "properties": {"valence offset": {"bar": "missed, with a mean error in a change of 0.92 eV, against a bar of 0.35 and 1.76 for predicting no change", "least_change_taken_as_resolved": "0.95 eV"}, "conduction offset": {"bar": "missed, with a mean error in a change of 0.70 eV, against a bar of 0.35 and 1.42 for predicting no change", "least_change_taken_as_resolved": "0.95 eV"}}}, "warnings": ["Only those faces of Y₂Ge₂O₇ that have small cells were tried, so it may have one of lower energy.", "Nothing tests how far the two crystals would react in time, or whether this interface could be grown. Other faces, endings or oxygen contents can give very different values."], "caution": "Some of these results are doubtful; see the notes after them.", "substrate": {"formula": "Y2Ge2O7", "space_group": "P4_32_12", "lattice_lengths_A": [6.799, 6.799, 12.379], "face": "(100)", "cells_in_the_ending": 1, "outer_planes_before_relaxing": "O₂, O at 1.0 Å, Y₂GeO at 1.3 Å, GeO₂ at 1.8 Å (the cut goes through a plane of Y₂GeO₄, and leaves it partly filled, with O₂)", "on_the_relaxed_bare_face": "each element's outermost atom lies at a depth of 0.0 Å for O, 0.8 Å for Ge and 0.9 Å for Y", "hse06_gap_eV": 5.83, "r2scan_rvv10_gap_without_spin_orbit_coupling_eV": 4.65, "spin_orbit_coupling_included": true, "bare_ionisation_energy_eV": 9.44, "bare_electron_affinity_eV": 3.6}, "film": {"formula": "CdS", "space_group": "P6_3mc", "lattice_lengths_A": [4.149, 4.149, 6.761], "face": "(10-10)", "cells_in_the_ending": 1, "outer_planes_before_relaxing": "CdS, CdS at 1.2 Å", "on_the_relaxed_bare_face": "each element's outermost atom lies at a depth of 0.0 Å for S and 0.8 Å for Cd", "note": "The lattice lengths are the unstrained crystal's, and the bare levels the strained film's.", "hse06_gap_eV": 2.19, "r2scan_rvv10_gap_without_spin_orbit_coupling_eV": 1.59, "spin_orbit_coupling_included": true, "bare_ionisation_energy_eV": 6.74, "bare_electron_affinity_eV": 4.55}, "fit": "3 cells of CdS(10-10) on 1 of Y₂Ge₂O₇(100), with [0001] along [010], in 84.2 Å² and 204 atoms; the film is strained by +0.6% and −0.5% in the plane and +0.1% along its normal", "values": {"valence_offset_eV": 2.2, "conduction_offset_eV": -1.44, "work_of_separation_J_per_m2": 0.97, "shortest_distance_across_A": 2.24, "interface_dipole_eV": -0.49, "alignment": "straddling (type I), with the lower conduction edge in CdS and the higher valence edge in CdS"}, "standard_errors": {}, "definitions": {"valence_offset_eV": "The film's valence edge less the substrate's.", "conduction_offset_eV": "The film's conduction edge less the substrate's.", "work_of_separation_J_per_m2": "The energy to part the interface into two relaxed slabs, with the film still strained.", "shortest_distance_across_A": "The shortest distance between an atom of the substrate and one of the film.", "interface_dipole_eV": "How far joining raises the film's levels against the substrate's, from where a common vacuum level puts them."}, "search": ["the learned potential PET-MAD, with D3's dispersion, relaxed 32 placings, and has a work of separation of 0.95 J/m² for this one", "Y₂Ge₂O₇ ends, before relaxing and in one cell of its face, in O₂, O at 1.0 Å, Y₂GeO at 1.3 Å, GeO₂ at 1.8 Å (the cut goes through a plane of Y₂GeO₄, and leaves it partly filled, with O₂)", "CdS ends, before relaxing and in one cell of its face, in CdS, CdS at 1.2 Å"], "other_endings": [], "bonding": "shortest distance across 2.24 Å (Cd–O, the film's atom first); contacts within 1.17 times their covalent radii and 0.7 Å of both atoms' shortest: Cd–O 4.8 per nm² at 2.24–2.37 Å, S–Y 5.9 per nm² at 2.79–3.24 Å, Cd–Y 1.2 per nm² at 3.46 Å", "structure": {"cell_A": [[6.799, 0.0, 0.0], [0.0, 12.379, 0.0], [0.0, 0.0, 56.0]], "symbols": "O O O Ge Y O Y Ge O O O O O O Ge Y O Y Ge O O O O O O Ge Y O Y Ge O O O O O O Ge Y O Y Ge O O O O O O Ge Y O Y Ge O O O O O O Ge Y O Y Ge O O O O O O Ge Y O Y Ge O O O O O O Ge Y O Y Ge O O O O O O Ge Y O Y Ge O O O O O O Ge Y O Y Ge O O O O O O Ge Y O Y Ge O O O O O O Ge Y O Y Ge O O O Cd S Cd S Cd S Cd S Cd S Cd S Cd S Cd S Cd S Cd S Cd S Cd S Cd S Cd S Cd S Cd S Cd S Cd S Cd S Cd S Cd S Cd S Cd S Cd S Cd S Cd S Cd S Cd S Cd S Cd S Cd S Cd S Cd S Cd S Cd S Cd S", "substrate_atoms": 132, "positions_from_the_learned_potential_A": [[4.09, 4.24, 7.13], [2.82, 0.35, 7.31], [1.65, 2.84, 8.37], [2.63, 4.26, 8.08], [5.72, 5.0, 8.34], [1.22, 5.36, 7.81], [1.79, 6.93, 9.28], [2.46, 1.24, 8.66], [3.62, 7.75, 8.77], [6.21, 6.94, 9.2], [2.72, 10.57, 9.28], [3.44, 5.03, 9.53], [1.2, 0.71, 9.92], [3.7, 1.74, 9.86], [4.83, 7.75, 9.98], [5.86, 1.57, 10.32], [5.51, 11.83, 10.06], [0.82, 10.84, 10.32], [4.06, 10.84, 10.3], [6.21, 4.0, 10.32], [1.14, 8.63, 10.62], [5.12, 9.38, 10.6], [1.32, 6.15, 11.43], [4.41, 6.82, 11.46], [3.15, 11.5, 11.72], [0.57, 4.5, 11.65], [4.11, 4.57, 11.67], [2.06, 3.62, 11.77], [2.44, 1.35, 11.85], [1.04, 7.81, 12.13], [0.23, 1.57, 12.25], [4.52, 2.22, 12.31], [0.52, 10.81, 12.52], [6.2, 4.62, 12.9], [2.3, 8.4, 13.19], [6.59, 7.75, 13.28], [5.76, 1.62, 13.44], [4.4, 7.61, 13.6], [4.65, 9.84, 13.73], [2.55, 10.7, 13.76], [6.12, 10.76, 13.8], [3.83, 5.31, 13.85], [2.43, 0.55, 14.01], [5.46, 0.0, 14.1], [2.06, 3.09, 14.81], [5.83, 2.54, 14.9], [0.43, 10.16, 15.06], [2.72, 4.71, 15.12], [5.95, 4.77, 15.16], [1.25, 5.64, 15.18], [1.0, 7.87, 15.31], [2.36, 1.48, 15.48], [3.19, 7.72, 15.63], [5.7, 7.07, 15.73], [2.87, 10.85, 15.94], [3.93, 4.66, 16.37], [1.1, 0.88, 16.59], [3.61, 1.53, 16.68], [4.44, 7.67, 16.84], [5.8, 1.68, 17.0], [5.55, 11.83, 17.13], [0.85, 10.96, 17.16], [4.08, 10.9, 17.2], [6.37, 3.98, 17.25], [0.97, 8.73, 17.41], [4.74, 9.28, 17.5], [1.34, 6.19, 18.21], [4.37, 6.74, 18.3], [2.97, 11.5, 18.46], [0.68, 4.57, 18.52], [4.24, 4.51, 18.56], [2.15, 3.65, 18.58], [2.4, 1.42, 18.71], [1.04, 7.81, 18.88], [0.21, 1.56, 19.03], [4.5, 2.21, 19.13], [0.53, 10.82, 19.34], [6.27, 4.63, 19.77], [2.3, 8.4, 19.99], [6.59, 7.75, 20.08], [5.76, 1.62, 20.23], [4.4, 7.61, 20.4], [4.65, 9.84, 20.53], [2.55, 10.7, 20.56], [6.12, 10.76, 20.6], [3.83, 5.31, 20.65], [2.43, 0.55, 20.81], [5.46, 0.0, 20.9], [2.06, 3.09, 21.61], [5.83, 2.54, 21.7], [0.43, 10.16, 21.86], [2.72, 4.71, 21.92], [5.95, 4.77, 21.96], [1.25, 5.64, 21.98], [1.0, 7.87, 22.11], [2.36, 1.48, 22.28], [3.18, 7.73, 22.44], [5.69, 7.06, 22.51], [2.89, 10.87, 22.79], [3.9, 4.63, 23.2], [1.12, 0.89, 23.39], [3.61, 1.56, 23.47], [4.45, 7.68, 23.62], [5.82, 1.7, 23.8], [5.54, 11.84, 23.93], [0.84, 10.94, 23.94], [4.08, 10.91, 24.06], [6.36, 4.0, 24.11], [0.91, 8.71, 24.18], [4.74, 9.28, 24.31], [1.39, 6.16, 25.06], [4.4, 6.72, 25.08], [3.01, 11.56, 25.35], [0.62, 4.61, 25.43], [4.19, 4.55, 25.41], [2.1, 3.65, 25.54], [2.43, 1.44, 25.4], [1.07, 7.8, 25.68], [0.27, 1.55, 25.77], [4.51, 2.23, 25.86], [0.6, 10.98, 26.1], [6.17, 4.75, 26.63], [2.48, 8.51, 26.45], [6.59, 7.85, 26.8], [5.82, 1.7, 26.96], [4.51, 7.76, 27.05], [4.7, 9.98, 27.18], [2.46, 10.48, 27.36], [6.17, 10.87, 27.33], [5.46, 0.09, 27.62], [6.01, 2.57, 28.4], [0.48, 10.28, 28.56], [1.65, 0.74, 48.12], [6.16, 0.74, 48.87], [5.49, 11.06, 47.62], [2.9, 11.06, 47.48], [2.07, 2.81, 45.07], [6.33, 2.81, 45.17], [5.53, 0.74, 43.93], [2.98, 0.75, 43.94], [2.13, 0.74, 41.54], [6.38, 0.75, 41.54], [5.53, 11.06, 40.33], [2.98, 11.06, 40.34], [2.13, 2.8, 37.95], [6.38, 2.81, 37.94], [5.53, 0.74, 36.74], [2.98, 0.75, 36.74], [2.13, 0.74, 34.35], [6.38, 0.75, 34.35], [5.4, 11.05, 33.33], [2.9, 11.07, 33.15], [1.67, 2.27, 30.82], [6.24, 3.24, 31.09], [5.2, 1.14, 29.95], [2.76, 0.77, 29.18], [1.65, 4.87, 48.12], [6.16, 4.87, 48.87], [5.49, 2.81, 47.62], [2.9, 2.81, 47.48], [2.07, 6.93, 45.07], [6.33, 6.93, 45.17], [5.53, 4.87, 43.93], [2.98, 4.87, 43.94], [2.13, 4.86, 41.54], [6.38, 4.87, 41.54], [5.53, 2.8, 40.33], [2.98, 2.81, 40.34], [2.13, 6.93, 37.95], [6.38, 6.94, 37.94], [5.53, 4.87, 36.74], [2.98, 4.87, 36.74], [2.13, 4.86, 34.35], [6.38, 4.87, 34.35], [5.37, 2.8, 33.37], [2.87, 2.77, 33.04], [2.38, 6.9, 30.44], [6.61, 6.9, 30.55], [5.77, 4.73, 28.97], [3.45, 5.58, 28.39], [1.65, 9.0, 48.12], [6.16, 9.0, 48.87], [5.49, 6.93, 47.62], [2.9, 6.94, 47.48], [2.07, 11.06, 45.07], [6.33, 11.06, 45.17], [5.53, 8.99, 43.93], [2.98, 9.0, 43.94], [2.13, 8.99, 41.54], [6.38, 9.0, 41.54], [5.53, 6.93, 40.33], [2.98, 6.94, 40.34], [2.13, 11.05, 37.95], [6.38, 11.06, 37.94], [5.53, 8.99, 36.74], [2.98, 9.0, 36.74], [2.13, 8.99, 34.35], [6.38, 9.0, 34.35], [5.61, 6.89, 32.96], [3.02, 6.89, 33.01], [2.06, 11.16, 30.73], [6.36, 11.55, 31.09], [5.93, 9.26, 30.1], [3.34, 9.16, 29.75]], "relaxed_positions_A": [[4.09, 4.24, 7.13], [2.82, 0.35, 7.31], [1.65, 2.84, 8.37], [2.63, 4.26, 8.08], [5.72, 5.0, 8.34], [1.22, 5.36, 7.81], [1.79, 6.93, 9.28], [2.46, 1.24, 8.66], [3.62, 7.75, 8.77], [6.21, 6.94, 9.2], [2.72, 10.57, 9.28], [3.44, 5.03, 9.53], [1.2, 0.71, 9.92], [3.7, 1.74, 9.86], [4.83, 7.75, 9.98], [5.86, 1.57, 10.32], [5.51, 11.83, 10.06], [0.82, 10.84, 10.32], [4.06, 10.84, 10.3], [6.21, 4.0, 10.32], [1.14, 8.63, 10.62], [5.12, 9.38, 10.6], [1.32, 6.15, 11.43], [4.41, 6.82, 11.46], [3.15, 11.5, 11.72], [0.57, 4.5, 11.65], [4.11, 4.57, 11.67], [2.06, 3.62, 11.77], [2.44, 1.35, 11.85], [1.04, 7.81, 12.13], [0.23, 1.57, 12.25], [4.52, 2.22, 12.31], [0.52, 10.81, 12.52], [6.2, 4.62, 12.9], [2.3, 8.4, 13.19], [6.59, 7.75, 13.28], [5.76, 1.62, 13.44], [4.4, 7.61, 13.6], [4.65, 9.84, 13.73], [2.55, 10.7, 13.76], [6.12, 10.76, 13.8], [3.83, 5.31, 13.85], [2.43, 0.55, 14.01], [5.46, 0.0, 14.1], [2.06, 3.09, 14.81], [5.83, 2.54, 14.9], [0.43, 10.16, 15.06], [2.72, 4.71, 15.12], [5.95, 4.77, 15.16], [1.25, 5.64, 15.18], [1.0, 7.87, 15.31], [2.36, 1.48, 15.48], [3.19, 7.72, 15.63], [5.7, 7.07, 15.73], [2.87, 10.85, 15.94], [3.93, 4.66, 16.37], [1.1, 0.88, 16.59], [3.61, 1.53, 16.68], [4.44, 7.67, 16.84], [5.8, 1.68, 17.0], [5.55, 11.83, 17.13], [0.85, 10.96, 17.16], [4.08, 10.9, 17.2], [6.37, 3.98, 17.25], [0.97, 8.73, 17.41], [4.74, 9.28, 17.5], [1.34, 6.19, 18.21], [4.37, 6.74, 18.3], [2.97, 11.5, 18.46], [0.68, 4.57, 18.52], [4.24, 4.51, 18.56], [2.15, 3.65, 18.58], [2.4, 1.42, 18.71], [1.04, 7.81, 18.88], [0.21, 1.56, 19.03], [4.5, 2.21, 19.13], [0.53, 10.82, 19.34], [6.27, 4.63, 19.77], [2.3, 8.4, 19.99], [6.59, 7.75, 20.08], [5.76, 1.62, 20.23], [4.4, 7.61, 20.4], [4.65, 9.84, 20.53], [2.55, 10.7, 20.56], [6.12, 10.76, 20.6], [3.83, 5.31, 20.65], [2.43, 0.55, 20.81], [5.46, 0.0, 20.9], [2.06, 3.09, 21.61], [5.83, 2.54, 21.7], [0.43, 10.16, 21.86], [2.72, 4.71, 21.92], [5.95, 4.77, 21.96], [1.25, 5.64, 21.98], [1.0, 7.87, 22.11], [2.36, 1.48, 22.28], [3.19, 7.73, 22.43], [5.69, 7.07, 22.51], [2.89, 10.88, 22.78], [3.9, 4.63, 23.2], [1.11, 0.89, 23.38], [3.61, 1.55, 23.47], [4.44, 7.68, 23.62], [5.81, 1.7, 23.8], [5.55, 11.84, 23.93], [0.84, 10.94, 23.94], [4.08, 10.91, 24.06], [6.37, 4.0, 24.1], [0.92, 8.72, 24.17], [4.75, 9.29, 24.3], [1.4, 6.17, 25.05], [4.39, 6.73, 25.08], [3.01, 11.56, 25.34], [0.62, 4.62, 25.42], [4.18, 4.55, 25.41], [2.09, 3.65, 25.54], [2.42, 1.44, 25.4], [1.08, 7.8, 25.67], [0.27, 1.54, 25.77], [4.51, 2.23, 25.86], [0.6, 10.99, 26.1], [6.16, 4.75, 26.62], [2.49, 8.51, 26.45], [6.6, 7.85, 26.79], [5.82, 1.69, 26.95], [4.52, 7.76, 27.05], [4.7, 9.98, 27.17], [2.46, 10.48, 27.37], [6.17, 10.87, 27.34], [5.46, 0.09, 27.62], [6.01, 2.57, 28.39], [0.49, 10.27, 28.56], [1.64, 0.74, 48.13], [6.16, 0.74, 48.88], [5.49, 11.05, 47.63], [2.9, 11.05, 47.49], [2.07, 2.8, 45.07], [6.33, 2.8, 45.18], [5.53, 0.73, 43.94], [2.98, 0.74, 43.94], [2.13, 0.73, 41.55], [6.38, 0.74, 41.55], [5.53, 11.05, 40.34], [2.98, 11.05, 40.35], [2.13, 2.79, 37.96], [6.38, 2.8, 37.95], [5.53, 0.73, 36.75], [2.98, 0.74, 36.75], [2.13, 0.73, 34.36], [6.38, 0.74, 34.36], [5.4, 11.05, 33.34], [2.91, 11.06, 33.15], [1.67, 2.27, 30.81], [6.25, 3.24, 31.09], [5.2, 1.15, 29.94], [2.75, 0.75, 29.18], [1.64, 4.86, 48.13], [6.16, 4.86, 48.88], [5.49, 2.8, 47.63], [2.9, 2.8, 47.49], [2.07, 6.93, 45.07], [6.33, 6.92, 45.18], [5.53, 4.86, 43.94], [2.98, 4.86, 43.94], [2.13, 4.86, 41.55], [6.38, 4.87, 41.55], [5.53, 2.79, 40.34], [2.98, 2.8, 40.35], [2.13, 6.92, 37.96], [6.38, 6.93, 37.95], [5.53, 4.86, 36.75], [2.98, 4.86, 36.75], [2.13, 4.86, 34.36], [6.38, 4.87, 34.36], [5.36, 2.8, 33.38], [2.86, 2.77, 33.04], [2.37, 6.88, 30.43], [6.6, 6.89, 30.55], [5.74, 4.73, 28.96], [3.43, 5.56, 28.37], [1.64, 8.99, 48.13], [6.16, 8.99, 48.88], [5.49, 6.93, 47.63], [2.9, 6.93, 47.49], [2.07, 11.05, 45.07], [6.33, 11.05, 45.18], [5.53, 8.98, 43.94], [2.98, 8.99, 43.94], [2.13, 8.98, 41.55], [6.38, 8.99, 41.55], [5.53, 6.92, 40.34], [2.98, 6.93, 40.35], [2.13, 11.04, 37.96], [6.38, 11.06, 37.95], [5.53, 8.98, 36.75], [2.98, 8.99, 36.75], [2.13, 8.98, 34.36], [6.38, 8.99, 34.36], [5.6, 6.88, 32.97], [3.01, 6.88, 33.0], [2.07, 11.14, 30.74], [6.36, 11.56, 31.1], [5.93, 9.26, 30.1], [3.35, 9.15, 29.75]], "largest_force_eV_per_A": 0.043}, "notes_on_the_results": {"warnings": ["Alone, the slab of Y₂Ge₂O₇ has states deep in its gap, as a face that isn't fully reconstructed does. Its bare levels, the dipole and the work may therefore be far from a real surface's, and so may the line-up where the crystals hardly bond.", "The joined cell has rearranged, moving an atom of S in CdS by 1.4 Å, and another search could end elsewhere.", "Alone, the slab of Y₂Ge₂O₇ has rearranged, moving an atom of Y by 1.5 Å. Its bare levels are that slab's, and the work is measured against it."]}, "run_times": ["structure search with the learned potential PET-MAD and D3 (204 atoms): 558 s on 16 vCPUs (AMD EPYC).", "r²SCAN+rVV10 potentials and edges of a bulk crystal in our DFT code, 2 runs (4 to 44 atoms): 5 to 14 s each on 16 vCPUs (AMD EPYC, Intel Xeon).", "HSE06 band edges of a bulk crystal in our DFT code (44 atoms): 17 s on 60 vCPUs (AMD EPYC).", "HSE06 band edges of a bulk crystal in our DFT code (4 atoms): 23 s on 16 vCPUs (Intel Xeon).", "r²SCAN+rVV10 relaxation of a slab in our DFT code, 3 runs (72 to 204 atoms): 41 to 657 s each on 16 vCPUs (AMD EPYC, Intel Xeon).", "r²SCAN+rVV10 single point of a slab in our DFT code, 3 runs (72 to 204 atoms): 59 to 330 s each on 16 vCPUs (Intel Xeon)."]}